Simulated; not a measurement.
{"title": "Diffusion of Cu through Ta₂C, as an interstitial", "series": ["Cu in conducting carbides, between the sites", "Guests in Ta₂C, between the sites"], "method": "Plane-wave PAW DFT in our DFT code, in a neutral periodic cell of the ideal crystal, of fixed size, at 0 K, with no zero-point energy or spin–orbit coupling. The learned potential PET-OMat-S 1.0 proposed starting structures, and gives none of the values. r²SCAN relaxed them with quicker settings: a 2×2×2 k-mesh, a smearing of 0.2 eV, coarser grids, larger cores for a host's late metals, and plane waves that fade out around 390 eV. r²SCAN's energies are single points at those structures, on a 6×6×6 mesh (interpolated from a coarser one) with that cutoff at 450 eV and a search for lower electronic and magnetic states, and are extrapolated from a smearing of 0.1 eV to none. PBEsol, RPBE and optB86b-vdW gave single points on the coarse mesh, with spin only where r²SCAN has moments and with those structures stretched to each one's own lattice, and take r²SCAN's correction for the mesh. HSE06 did likewise at r²SCAN's lattice, for r²SCAN's lowest form and highest saddle alone, though a hybrid on so coarse a mesh is unreliable in a conductor. Tantalum has 13 valence electrons.", "search": "The potential found 11 forms and tried 71 paths between them. r²SCAN then made 16 relaxations, screened the saddles that could matter by single points, and made 10 climbing-image elastic bands, from bent starts. No saddle's vibrations were calculated. The search lets the guest push out a host atom that stays near, but adds no other defect to the ideal crystal. This is diffusion through the perfect lattice, while in a real film grain boundaries are often much faster.", "definitions": "The migration barrier is the highest saddle of the lowest path found on which the guest can travel without end, over the defect's lowest form. The highest saddle over the guest's own element is the solution energy plus the barrier. The guest comes from face-centred cubic Cu. The host's formation energy takes its carbon from diamond. A relaxation volume is by how much the defect would swell the crystal at a fixed shape (which the bulk modulus also assumes), and directions are on the conventional cell's three axes.", "known_errors": "Interstitials' barriers in compounds haven't been checked against measurements. In tests, a final mesh 1.6 times as dense moved 9 barriers by 0.01 eV on average (0.4% of their size, and 0.03 eV at most), and 21 vacancies' formation energies by 0.03 eV on average (1.4% of their size, and 0.13 eV at most). Cells of twice the size moved 14 barriers by 0.09 eV on average (3.0% of their size, and 0.39 eV at most), and 12 vacancies' formation energies by 0.07 eV on average (2.3% of their size, and 0.29 eV at most). VASP in our DFT code's place moved 7 barriers by 0.01 eV on average (0.3% of their size, and 0.02 eV at most), and 4 vacancies' formation energies by 0.01 eV on average (0.3% of their size, and 0.02 eV at most). The search can miss a lower path or form. Of 53 routes that a test searched again, twice as hard and with other potentials, 4 ended with a saddle or a resting form over 0.1 eV lower, and 2 with one that much higher, by up to 23% of the barrier. ", "host": {"name": "Ta₂C", "structure": "anti-CdI₂ type", "space_group": "P-3m1 (164)", "r²SCAN lattice constants, Å": [3.11, 3.11, 4.942], "r²SCAN bulk modulus, GPa": 270, "supercell": "108 sites, at least 11.85 Å from their images", "formation energy, eV per atom": {"r²SCAN": -0.73, "PBEsol": -0.67, "RPBE": -0.66, "optB86b-vdW": -0.66}, "r²SCAN mean Bader charges, e": {"Ta": 1.0, "C": -2.01}, "r²SCAN chemical potentials, in eV from the pure elements'": {"Ta-rich": {"Ta": 0.0, "C": -2.19}, "C-rich": {"Ta": -1.1, "C": 0.0}}}, "values": {"migration barrier, eV": {"r²SCAN": 3.2, "PBEsol": 3.29, "RPBE": 3.15, "optB86b-vdW": 3.17, "HSE06": 3.41}, "solution energy, eV": {"r²SCAN": 4.3, "PBEsol": 4.04, "RPBE": 4.19, "optB86b-vdW": 4.1}, "highest saddle over the guest's own element, eV": {"r²SCAN": 7.49, "PBEsol": 7.33, "RPBE": 7.34, "optB86b-vdW": 7.27}, "directions": "That barrier is for travel within the (0 0 1) plane or any equivalent.", "migration barrier in all three dimensions (an upper bound), eV": {"r²SCAN": 4.53, "PBEsol": 4.44, "RPBE": 4.24, "optB86b-vdW": 4.36}, "agreement": "r²SCAN, PBEsol, RPBE and optB86b-vdW put the migration barrier from 3.15 to 3.29 eV, a spread of 4% of r²SCAN's value."}, "rates": {"about": "Each is log₁₀ of a rate in s⁻¹, as ν exp(−E/kT) with that functional's energy. ν is 7 THz, the frequency in a sine-shaped well of the limiting hop's r²SCAN height, length and mass. That leaves out the entropy and the number of equivalent hops, which can add two or more decades, and an error of 0.1 eV is 0.75 decades at 400 °C.", "one interstitial's passages over the highest saddle": {"100 °C": {"r²SCAN": -30.3, "PBEsol": -31.6, "RPBE": -29.7, "optB86b-vdW": -30.0}, "400 °C": {"r²SCAN": -11.1, "PBEsol": -11.8, "RPBE": -10.8, "optB86b-vdW": -10.9}, "800 °C": {"r²SCAN": -2.2, "PBEsol": -2.6, "RPBE": -2.0, "optB86b-vdW": -2.0}}}, "the lowest form, in r²SCAN": {"form": "The guest lies off the sites, 2.17 Å from the nearest.", "guest's nearest atoms' distances, Å": {"Ta": [2.34, 2.34, 2.34, 2.34, 2.34, 2.34], "C": [2.52, 2.52]}, "guest's Bader charge, e": -1.44, "guest's Bader volume, Å³": 14.0, "guest's moment, μB": 0.0, "relaxation volume, Å³": 15.1, "atoms around the guest (x y z from it, Å)": "Ta 0.00 1.92 -1.33; Ta -1.67 0.96 1.33; Ta 1.67 0.96 1.33; Ta -1.67 -0.97 -1.33; Ta 1.67 -0.97 -1.33; Ta 0.00 -1.93 1.33; C 0.00 0.00 -2.52; C 0.00 0.00 2.52"}, "the highest saddle, in r²SCAN": {"on a hop in which": "the guest moves 2.25 Å", "guest's nearest atoms' distances, Å": {"C": [1.96, 2.35, 2.35], "Ta": [2.16, 2.17, 2.33]}, "guest's Bader charge, e": -0.52, "guest's Bader volume, Å³": 11.3, "guest's moment, μB": 0.0, "relaxation volume, Å³": 17.0, "atoms around the guest (x y z from it, Å)": "C 0.00 1.46 -1.31; Ta 2.08 0.60 0.14; Ta -2.08 0.60 0.14; Ta 0.00 -2.33 0.04; C 1.58 -1.26 -1.20; C -1.59 -1.26 -1.20; Ta 0.00 -0.38 -2.51; Ta 0.00 -0.39 2.52; Ta 0.00 3.13 0.00"}, "path": {"about": "Energies here are r²SCAN's with the quicker settings, over form A, which is the lowest with the final ones. These hops can be repeated without end, and each round advances the guest by 3.11 Å along [1 1 0] on average.", "forms": {"A": {"energy, eV": 0.0, "form": "The guest lies off the sites, 2.17 Å from the nearest."}, "B": {"energy, eV": 3.09, "form": "The guest lies off the sites, 1.8 Å from the nearest."}}, "hops": [{"from": "A", "to": "B", "in which": "the guest moves 2.25 Å", "top, eV": 3.23}, {"from": "B", "to": "A", "in which": "the guest moves 2.25 Å", "top, eV": 3.23}]}, "run_times": ["r²SCAN relaxation of the perfect supercell, in our DFT code (108 atoms): 64 s on 16 vCPUs (AMD EPYC).", "r²SCAN single points at the full cutoff, on the fine mesh with a search for lower electronic states, and on the coarse mesh, in our DFT code, 5 runs (108 to 109 atoms): 654 to 947 s each on 16 vCPUs (AMD EPYC).", "single points in PBEsol, RPBE, optB86b-vdW, in our DFT code, 2 runs (108 to 109 atoms): 95 to 581 s each on 8 vCPUs (AMD EPYC).", "relaxations of a reference crystal or molecule in each functional, in our DFT code, 8 runs (1 to 8 atoms): 5 to 25 s each on 8 vCPUs (AMD EPYC).", "a search for forms and paths with the learned potential PET-OMat-S 1.0, which only proposes structures (109 atoms): 761 s on 8 vCPUs (AMD EPYC).", "a stretch of the search for the lowest path, which is many r²SCAN relaxations and elastic bands, in our DFT code, 2 runs (109 atoms): 914 to 2,919 s each on 16 vCPUs (AMD EPYC).", "single points in HSE06, in our DFT code (109 atoms): 57 s on one H200."]}